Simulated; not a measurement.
{"material": "Fm-3m ZrO₂(110) on Pnma YAlO₃(100)", "family": "junctions of semiconductors and insulators", "design": {"substrate": "YAlO3", "film": "ZrO2 Fm-3m", "fit": 1}, "method": "One abrupt interface between two stoichiometric slabs in vacuum, at 0 K, with the film strained to the substrate. Indices are on the axes of each space group's standard setting. Each crystal was relaxed beforehand in r²SCAN+rVV10 in VASP. The learned potential PET-MAD ranked its faces and endings, and with D3 chose the arrangement, and but for magnetic metals and some other magnets set the film's thinning and inner displacements and each slab's far face, which DFT holds as they are. r²SCAN+rVV10 in our DFT code (PAW, 480 eV, dipole correction) relaxed up to 6 Å on each side of the interface, and the same atoms of each slab alone, for up to three pairs of endings. The values are those of the pair with the highest work of separation less the cost of its two cuts, which is the potential's less what the bare slabs gain in DFT. Band edges are those of the unstrained bulk crystals in HSE06, plus any spin–orbit shift from r²SCAN in VASP, lined up by the atoms' potentials in each slab's middle, and followed to the interface along any field there.", "check_against_measurements": {"summary": "The valence offsets were compared with published measurements on 103 pairs, whatever face was measured, and the conduction offsets on 40, many of them derived from measured gaps. They were 0.91 and 0.93 eV off (root mean square). Half of the valence offsets were within 0.38 eV, but 19 missed by over 1 eV, and the worst by 3.9 eV. Sorted afterwards, those with a face that is said to be made neutral by a partly filled plane, or with a warning of a field, did no better than predicting no change, and those with a gap of over 6 eV were about 1.2 eV off. The work and the dipole are unchecked. About a fifth of the library was added after this comparison: most of its magnets, ordered alloys and semimetals, every crystal of over 24 atoms, and those with Pr, Nd or a noble gas.", "properties": {"valence offset": {"bar": "missed, with a mean error in a change of 0.92 eV, against a bar of 0.35 and 1.76 for predicting no change", "least_change_taken_as_resolved": "0.95 eV"}, "conduction offset": {"bar": "missed, with a mean error in a change of 0.70 eV, against a bar of 0.35 and 1.42 for predicting no change", "least_change_taken_as_resolved": "0.95 eV"}}}, "known_limit": "Our DFT code often warns that a k-mesh, which is shifted off Γ, lacks the crystal's symmetry. For 107 bulk crystals with that warning, the HSE06 gaps were within 0.1 eV of VASP's. Its effect on the slabs is untested.", "warnings": ["Nothing tests how far the two crystals would react in time, or whether this interface could be grown. Other faces, endings or oxygen contents can give very different values."], "substrate": {"formula": "YAlO3", "space_group": "Pnma", "lattice_lengths_A": [5.308, 7.359, 5.168], "face": "(100)", "cells_in_the_ending": 1, "outer_planes_before_relaxing": "O₂, YAl₂O at 1.0 Å, YO at 1.3 Å, O₂ at 2.2 Å", "on_the_relaxed_bare_face": "each element's outermost atom lies at a depth of 0.0 Å for O, 0.6 Å for Y and 1.0 Å for Al", "hse06_gap_eV": 7.36, "r2scan_rvv10_gap_without_spin_orbit_coupling_eV": 6.24, "spin_orbit_coupling_included": true, "bare_ionisation_energy_eV": 7.95, "bare_electron_affinity_eV": 0.59}, "film": {"formula": "ZrO2", "space_group": "Fm-3m", "lattice_lengths_A": [5.081, 5.081, 5.081], "face": "(110)", "cells_in_the_ending": 1, "outer_planes_before_relaxing": "ZrO₂, ZrO₂ at 1.8 Å", "on_the_relaxed_bare_face": "each element's outermost atom lies at a depth of 0.0 Å for O and 0.3 Å for Zr", "note": "The lattice lengths are the unstrained crystal's, and the bare levels the strained film's.", "hse06_gap_eV": 5.0, "r2scan_rvv10_gap_without_spin_orbit_coupling_eV": 3.89, "spin_orbit_coupling_included": true, "bare_ionisation_energy_eV": 6.6, "bare_electron_affinity_eV": 1.6}, "fit": "2 cells of ZrO₂(110) on 1 of YAlO₃(100), with [001] along [001], in 38.0 Å² and 136 atoms; the film is strained by +2.4% and +1.7% in the plane and −1.5% along its normal", "values": {"valence_offset_eV": 1.29, "conduction_offset_eV": -1.07, "work_of_separation_J_per_m2": 2.28, "shortest_distance_across_A": 2.11, "interface_dipole_eV": -0.06, "alignment": "straddling (type I), with the lower conduction edge in ZrO₂ and the higher valence edge in ZrO₂"}, "standard_errors": {}, "definitions": {"valence_offset_eV": "The film's valence edge less the substrate's.", "conduction_offset_eV": "The film's conduction edge less the substrate's.", "work_of_separation_J_per_m2": "The energy to part the interface into two relaxed slabs, with the film still strained.", "shortest_distance_across_A": "The shortest distance between an atom of the substrate and one of the film.", "interface_dipole_eV": "How far joining raises the film's levels against the substrate's, from where a common vacuum level puts them."}, "search": ["the learned potential PET-MAD, with D3's dispersion, relaxed 32 placings, and has a work of separation of 2.36 J/m² for this one", "YAlO₃ ends, before relaxing and in one cell of its face, in O₂, YAl₂O at 1.0 Å, YO at 1.3 Å, O₂ at 2.2 Å", "ZrO₂ ends, before relaxing and in one cell of its face, in ZrO₂, ZrO₂ at 1.8 Å"], "other_endings": [], "bonding": "shortest distance across 2.11 Å (Zr–O, the film's atom first); contacts within 1.17 times their covalent radii and 0.7 Å of both atoms' shortest: Zr–O 5.3 per nm² at 2.11–2.12 Å, O–Y 5.3 per nm² at 2.16–2.91 Å", "structure": {"cell_A": [[5.168, 0.0, 0.0], [0.0, 7.359, 0.0], [0.0, 0.0, 51.2]], "symbols": "O O Y O Al Al O Y O O O O Y O Al Al O Y O O O O Y O Al Al O Y O O O O Y O Al Al O Y O O O O Y O Al Al O Y O O O O Y O Al Al O Y O O O O Y O Al Al O Y O O Zr O O Zr O O Zr O O Zr O O Zr O O Zr O O Zr O O Zr O O Zr O O Zr O O Zr O O Zr O O Zr O O Zr O O Zr O O Zr O O Zr O O Zr O O Zr O O Zr O O Zr O O Zr O O", "substrate_atoms": 70, "positions_from_the_learned_potential_A": [[3.52, 3.56, 6.82], [3.52, 0.12, 6.83], [2.73, 5.52, 7.48], [0.43, 1.84, 7.55], [5.05, 0.09, 7.83], [5.05, 3.59, 7.83], [4.95, 5.52, 7.75], [2.62, 1.84, 7.91], [1.5, 3.98, 8.78], [1.5, 7.06, 8.78], [4.13, 3.37, 9.38], [4.13, 0.31, 9.38], [0.12, 5.52, 10.09], [2.15, 1.84, 10.27], [2.58, 0.02, 10.38], [2.58, 3.66, 10.38], [3.01, 5.52, 10.47], [5.12, 1.84, 10.71], [1.08, 4.01, 11.51], [1.08, 7.03, 11.51], [3.65, 3.36, 11.97], [3.65, 0.32, 11.97], [2.52, 5.52, 12.79], [0.43, 1.84, 12.95], [0.0, 0.0, 13.06], [0.0, 3.68, 13.06], [4.74, 5.52, 13.17], [2.64, 1.84, 13.34], [1.52, 4.0, 14.16], [1.52, 7.04, 14.16], [4.1, 3.36, 14.62], [4.1, 0.32, 14.62], [0.06, 5.52, 15.44], [2.15, 1.84, 15.61], [2.58, 0.0, 15.72], [2.58, 3.68, 15.72], [3.01, 5.52, 15.83], [5.11, 1.84, 15.99], [1.07, 4.0, 16.82], [1.07, 7.04, 16.82], [3.65, 3.36, 17.27], [3.65, 0.32, 17.27], [2.52, 5.52, 18.1], [0.43, 1.84, 18.26], [0.0, 0.0, 18.37], [0.0, 3.68, 18.37], [4.74, 5.52, 18.48], [2.64, 1.84, 18.65], [1.54, 4.0, 19.45], [1.54, 7.04, 19.45], [4.11, 3.37, 19.95], [4.11, 0.31, 19.95], [0.05, 5.52, 20.71], [2.18, 1.84, 20.91], [2.58, 7.35, 21.06], [2.59, 3.69, 21.06], [3.01, 5.52, 21.2], [5.11, 1.84, 21.29], [1.02, 3.97, 22.01], [1.01, 7.08, 22.01], [3.59, 3.39, 22.72], [3.59, 0.29, 22.73], [2.59, 5.53, 23.6], [0.27, 1.85, 23.56], [0.07, 7.29, 23.52], [0.07, 3.74, 23.51], [4.76, 5.51, 23.74], [2.55, 1.83, 24.16], [1.51, 3.83, 24.63], [1.49, 7.22, 24.62], [1.13, 3.71, 44.06], [2.47, 5.55, 44.34], [0.04, 5.55, 44.38], [3.77, 5.55, 42.8], [4.93, 3.71, 42.56], [2.39, 3.71, 42.52], [1.53, 3.71, 40.58], [3.12, 5.55, 40.77], [0.58, 5.55, 40.61], [4.09, 5.55, 38.93], [0.2, 3.71, 38.93], [2.8, 3.71, 38.92], [1.5, 3.71, 37.16], [2.78, 5.55, 37.16], [0.22, 5.55, 37.16], [4.09, 5.55, 35.39], [0.2, 3.71, 35.39], [2.8, 3.71, 35.39], [1.5, 3.71, 33.62], [2.78, 5.55, 33.62], [0.22, 5.55, 33.62], [4.09, 5.55, 31.85], [0.2, 3.71, 31.85], [2.8, 3.71, 31.85], [1.54, 3.71, 30.14], [3.05, 5.52, 30.05], [0.51, 5.56, 30.12], [3.98, 5.57, 28.16], [5.09, 3.75, 28.34], [2.59, 3.63, 28.26], [1.33, 3.88, 26.74], [2.78, 5.55, 26.48], [0.26, 5.6, 26.62], [1.13, 0.03, 44.06], [2.47, 1.87, 44.34], [0.04, 1.87, 44.38], [3.77, 1.87, 42.8], [4.93, 0.03, 42.56], [2.39, 0.03, 42.52], [1.53, 0.03, 40.58], [3.12, 1.87, 40.77], [0.58, 1.87, 40.61], [4.09, 1.87, 38.93], [0.2, 0.03, 38.93], [2.8, 0.03, 38.92], [1.5, 0.03, 37.16], [2.78, 1.87, 37.16], [0.22, 1.87, 37.16], [4.09, 1.87, 35.39], [0.2, 0.03, 35.39], [2.8, 0.03, 35.39], [1.5, 0.03, 33.62], [2.78, 1.87, 33.62], [0.22, 1.87, 33.62], [4.09, 1.87, 31.85], [0.2, 0.03, 31.85], [2.8, 0.03, 31.85], [1.52, 0.03, 30.15], [3.1, 1.89, 30.06], [0.52, 1.88, 30.08], [4.08, 1.87, 28.14], [5.13, 0.04, 28.34], [2.62, 0.06, 28.33], [1.4, 0.01, 26.74], [3.03, 1.65, 26.25], [0.49, 1.92, 26.66]], "relaxed_positions_A": [[3.52, 3.56, 6.82], [3.52, 0.12, 6.83], [2.73, 5.52, 7.48], [0.43, 1.84, 7.55], [5.05, 0.09, 7.83], [5.05, 3.59, 7.83], [4.95, 5.52, 7.75], [2.62, 1.84, 7.91], [1.5, 3.98, 8.78], [1.5, 7.06, 8.78], [4.13, 3.37, 9.38], [4.13, 0.31, 9.38], [0.12, 5.52, 10.09], [2.15, 1.84, 10.27], [2.58, 0.02, 10.38], [2.58, 3.66, 10.38], [3.01, 5.52, 10.47], [5.12, 1.84, 10.71], [1.08, 4.01, 11.51], [1.08, 7.03, 11.51], [3.65, 3.36, 11.97], [3.65, 0.32, 11.97], [2.52, 5.52, 12.79], [0.43, 1.84, 12.95], [0.0, 0.0, 13.06], [0.0, 3.68, 13.06], [4.74, 5.52, 13.17], [2.64, 1.84, 13.34], [1.52, 4.0, 14.16], [1.52, 7.04, 14.16], [4.1, 3.36, 14.62], [4.1, 0.32, 14.62], [0.06, 5.52, 15.44], [2.15, 1.84, 15.61], [2.58, 0.0, 15.72], [2.58, 3.68, 15.72], [3.01, 5.52, 15.83], [5.11, 1.84, 15.99], [1.07, 4.0, 16.82], [1.07, 7.04, 16.82], [3.65, 3.36, 17.27], [3.65, 0.32, 17.27], [2.52, 5.52, 18.1], [0.43, 1.84, 18.26], [0.0, 0.0, 18.37], [0.0, 3.68, 18.37], [4.74, 5.52, 18.48], [2.64, 1.84, 18.65], [1.53, 4.0, 19.45], [1.53, 7.04, 19.45], [4.1, 3.37, 19.95], [4.1, 0.31, 19.95], [0.05, 5.52, 20.71], [2.18, 1.84, 20.92], [2.58, 7.35, 21.06], [2.59, 3.69, 21.06], [3.01, 5.52, 21.19], [5.11, 1.84, 21.3], [1.03, 3.97, 22.02], [1.02, 7.07, 22.02], [3.59, 3.39, 22.72], [3.59, 0.29, 22.72], [2.58, 5.53, 23.58], [0.27, 1.84, 23.56], [0.06, 7.29, 23.52], [0.07, 3.74, 23.51], [4.76, 5.52, 23.74], [2.53, 1.83, 24.15], [1.5, 3.83, 24.64], [1.48, 7.22, 24.63], [1.15, 3.71, 44.06], [2.48, 5.55, 44.35], [0.05, 5.55, 44.38], [3.79, 5.55, 42.81], [4.94, 3.71, 42.57], [2.41, 3.71, 42.53], [1.55, 3.71, 40.59], [3.14, 5.55, 40.77], [0.59, 5.55, 40.62], [4.1, 5.55, 38.93], [0.21, 3.71, 38.93], [2.82, 3.71, 38.93], [1.52, 3.71, 37.16], [2.8, 5.55, 37.16], [0.23, 5.55, 37.16], [4.1, 5.55, 35.39], [0.21, 3.71, 35.39], [2.82, 3.71, 35.39], [1.52, 3.71, 33.63], [2.8, 5.55, 33.63], [0.23, 5.55, 33.62], [4.1, 5.55, 31.86], [0.21, 3.71, 31.86], [2.82, 3.71, 31.86], [1.55, 3.71, 30.15], [3.04, 5.52, 30.05], [0.51, 5.56, 30.13], [4.0, 5.57, 28.18], [5.13, 3.75, 28.36], [2.63, 3.63, 28.27], [1.35, 3.87, 26.75], [2.79, 5.55, 26.49], [0.27, 5.59, 26.63], [1.15, 0.03, 44.06], [2.48, 1.87, 44.35], [0.05, 1.87, 44.38], [3.79, 1.87, 42.81], [4.94, 0.03, 42.57], [2.41, 0.03, 42.53], [1.55, 0.03, 40.59], [3.14, 1.87, 40.77], [0.59, 1.87, 40.62], [4.1, 1.87, 38.93], [0.21, 0.03, 38.93], [2.82, 0.03, 38.93], [1.52, 0.03, 37.16], [2.8, 1.87, 37.16], [0.23, 1.87, 37.16], [4.1, 1.87, 35.39], [0.21, 0.03, 35.39], [2.82, 0.03, 35.39], [1.52, 0.03, 33.63], [2.8, 1.87, 33.63], [0.23, 1.87, 33.62], [4.1, 1.87, 31.86], [0.21, 0.03, 31.86], [2.82, 0.03, 31.86], [1.54, 0.03, 30.16], [3.1, 1.88, 30.06], [0.53, 1.87, 30.09], [4.09, 1.86, 28.14], [5.16, 0.03, 28.35], [2.65, 0.07, 28.33], [1.41, -0.01, 26.75], [3.04, 1.67, 26.24], [0.51, 1.91, 26.67]], "largest_force_eV_per_A": 0.077}, "run_times": ["structure search with the learned potential PET-MAD and D3 (136 atoms): 398 s on 16 vCPUs (AMD EPYC).", "r²SCAN+rVV10 potentials and edges of a bulk crystal in our DFT code, 2 runs (3 to 20 atoms): 3 to 11 s each on 16 vCPUs (AMD EPYC).", "HSE06 band edges of a bulk crystal in our DFT code, 2 runs (3 to 20 atoms): 7 to 8 s each on 16 vCPUs (AMD EPYC, Intel Xeon).", "r²SCAN+rVV10 relaxation of a slab in our DFT code, 3 runs (66 to 136 atoms): 54 to 386 s each on 16 vCPUs (AMD EPYC, Intel Xeon).", "r²SCAN+rVV10 single point of a slab in our DFT code, 3 runs (66 to 136 atoms): 24 to 163 s each on 16 vCPUs (AMD EPYC, Intel Xeon)."]}